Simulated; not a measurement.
{"formula": "HfPd12Au6", "space_group": "R-3", "property": "Bader charges", "method": {"name": "r²SCAN, with Bader's analysis of the density", "program": "our DFT code", "known_error": "In our tests on over 100 crystals, our DFT code's and VASP's mean charges of an element differed by 0.01 e in the median, and by about 0.3 e at most, in perchlorates, where our DFT code's match a calculation with all the electrons."}, "notes": ["A Bader charge is not an oxidation state: in a salt it's usually smaller, and in an alloy it also counts how the atoms share the space.", "Our own script averages the atoms' charges, and gives any maximum of the density on a bond between two like atoms of a non-metal or metalloid to those atoms.", "Electrons between the atoms, as in an electride, count as an atom's unless the density has a maximum there.", "The values leave out spin–orbit coupling."], "structure": {"cell": {"a": 12.281, "c": 6.944}, "sites": [["Hf", "3a", 0, 0, 0], ["Pd", "18f", 0.0171, 0.138, 0.6699], ["Pd", "18f", 0.0728, 0.5624, 0.6669], ["Au", "18f", 0.0339, 0.2789, 0.3311]], "relaxed_in": "r²SCAN", "starting_structure": "a guess, made by putting other elements into another crystal's structure, and relaxing or resizing it with learned potentials"}, "values": {"mean_charges_e": {"Hf": 1.9, "Pd": -0.1, "Au": -0.12}, "mean_basin_volumes_Å3": {"Hf": 12.2, "Pd": 15.5, "Au": 17.3}}, "ground_state": {"method": "r²SCAN", "program": "our DFT code", "energy_above_hull_meV_per_atom": 0, "magnetic_order": "none"}, "run_times": {"this_property": ["Our DFT code, r²SCAN single point with Bader charges (19 atoms, 7×7×7 k-mesh): 40 s on 16 vCPUs (Intel Xeon)."]}}